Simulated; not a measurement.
{"series": "The 180° wall on (010), with the tetragonal pattern kept and the polar layers in register, moving so that each oxygen stays within its own tetrahedron of cations, in Hf₀.₅Zr₀.₅O₂ (ordered, in planes that alternate along c), with Si in place of Hf, neutral, at (0, 0, 0) of the non-polar parent's cell", "what_changes": "the biaxial strain", "about": "These values are gathered from the members' own records, and the series may have further members that aren't given here. A pair of members is compared in the methods that have both. The methods disagree on it if two put it in opposite orders, each by more than any stated margin, and it's otherwise too close to tell if one is within that margin. Signs are counted likewise. A percentage is null where the mean size is within the margin. Agreement between methods doesn't show that they're right.", "quantities": [{"quantity": "the defect's binding energy to the wall, in eV", "methods_and_checks": ["Plane-wave PAW DFT at 0 K in the DFT code. The structures are r²SCAN+rVV10's, and the other methods are single points on those, scaled to their own lattices. No measured binding energy was found. In cells of 1.5 to 2.25 times the area, those of 54 cases in wurtzites changed on average by 7% of their mean size (one more took another form), three in PbTiO₃ by 27% and nine in HfO₂ by 23%."], "members": [{"member": "−2%", "note": "From 2 of its places all or part of the flat wall leant or moved, as it relaxed or in the search for lower forms.", "PBEsol": 0.668, "LDA": 0.653, "HSE06": 0.783}, {"member": "−1%", "note": "At 2 of its places the flat wall was no minimum, and all or part of it moved with no barrier. At its lowest place the wall is partway through a step. Holding it there costs more for a larger area, so the binding depends on the defects' spacing.", "r²SCAN": 0.925, "PBEsol": 0.811, "LDA": 0.907, "HSE06": 0.899}, {"member": "0%", "note": "Deep in A the defect shifted 1 of the rows beside it by over a third of a reversal. Deep in B the defect shifted 1 of the rows beside it by over a third of a reversal. The defect's own distortion blurs where the wall lies, so the wall's places are only numbered, as the bands join them. A wall can slide as it relaxes, and several starts can end as one, so the numbered places needn't be those where it was put, nor evenly spaced.", "r²SCAN": 0.888, "PBEsol": 0.927, "LDA": 1.051, "HSE06": 0.847}, {"member": "+1%", "note": "Deep in A the defect shifted 1 of the rows beside it by over a third of a reversal. Deep in B the defect shifted 1 of the rows beside it by over a third of a reversal. The defect's own distortion blurs where the wall lies, so the wall's places are only numbered, as the bands join them. A wall can slide as it relaxes, and several starts can end as one, so the numbered places needn't be those where it was put, nor evenly spaced.", "r²SCAN": 0.737, "PBEsol": 0.79, "LDA": 0.927, "HSE06": 0.695}]}, {"quantity": "the barrier of the step through the defect, as the mean of its two directions, less the clean wall's, in eV", "methods_and_checks": ["Plane-wave PAW DFT at 0 K in the DFT code. The structures are r²SCAN+rVV10's, and the other methods are single points on those, scaled to their own lattices. These barriers are for a periodic cell, and none has been checked against a measurement. In AlN eight defects' effects on one changed by 100% of their mean size, on average, in a cell of twice the area."], "members": [{"member": "−2%", "note": "From 2 of its places all or part of the flat wall leant or moved, as it relaxed or in the search for lower forms. The LDA's value may leave out a well halfway through the step.", "r²SCAN+rVV10": 0.193, "r²SCAN": 0.243, "PBEsol": 0.13, "LDA": 0.028, "HSE06": 0.239}, {"member": "0%", "note": "Deep in A the defect shifted 1 of the rows beside it by over a third of a reversal. Deep in B the defect shifted 1 of the rows beside it by over a third of a reversal. The defect's own distortion blurs where the wall lies, so the wall's places are only numbered, as the bands join them. A wall can slide as it relaxes, and several starts can end as one, so the numbered places needn't be those where it was put, nor evenly spaced. The LDA's value may leave out a well halfway through the step.", "r²SCAN+rVV10": 0.132, "r²SCAN": 0.107, "PBEsol": 0.118, "LDA": 0.185, "HSE06": 0.12}], "agreement": {"margin": 0.02, "all methods": {"on_each_member's_sign": {"agree": 2, "disagree": 0}, "on_each_pair's_order": {"agree": 0, "disagree": 1}}, "r²SCAN against r²SCAN+rVV10": {"on_each_member's_sign": {"agree": 2, "disagree": 0}, "on_each_pair's_order": {"agree": 1, "disagree": 0}, "mean_difference": 0.0125, "mean_absolute_difference_as_percent_of_the_mean_size": 23.1, "mean_absolute_difference_in_changes_between_members_as_percent_of_their_mean_size": 123.0}, "PBEsol against r²SCAN+rVV10": {"on_each_member's_sign": {"agree": 2, "disagree": 0}, "on_each_pair's_order": {"agree": 0, "disagree": 0, "too_close_to_tell": 1}, "mean_difference": -0.0385, "mean_absolute_difference_as_percent_of_the_mean_size": 23.7, "mean_absolute_difference_in_changes_between_members_as_percent_of_their_mean_size": 80.3}, "LDA against r²SCAN+rVV10": {"on_each_member's_sign": {"agree": 2, "disagree": 0}, "on_each_pair's_order": {"agree": 0, "disagree": 1}, "mean_difference": -0.056, "mean_absolute_difference_as_percent_of_the_mean_size": 67.1, "mean_absolute_difference_in_changes_between_members_as_percent_of_their_mean_size": 357.4}, "HSE06 against r²SCAN+rVV10": {"on_each_member's_sign": {"agree": 2, "disagree": 0}, "on_each_pair's_order": {"agree": 1, "disagree": 0}, "mean_difference": 0.017, "mean_absolute_difference_as_percent_of_the_mean_size": 17.8, "mean_absolute_difference_in_changes_between_members_as_percent_of_their_mean_size": 95.1}}}, {"quantity": "the highest climb to pass the defect, in the harder direction, less the clean wall's barrier, in eV", "methods_and_checks": ["Plane-wave PAW DFT at 0 K in the DFT code. The structures are r²SCAN+rVV10's, and the other methods are single points on those, scaled to their own lattices. These barriers are for a periodic cell, and none has been checked against a measurement. In AlN eight defects' effects on one changed by 100% of their mean size, on average, in a cell of twice the area."], "members": [{"member": "−2%", "note": "From 2 of its places all or part of the flat wall leant or moved, as it relaxed or in the search for lower forms. The LDA's value may leave out a well halfway through the step.", "r²SCAN+rVV10": 0.8, "PBEsol": 0.673, "LDA": 0.665, "HSE06": 0.786}, {"member": "−1%", "note": "At 2 of its places the flat wall was no minimum, and all or part of it moved with no barrier. At its lowest place the wall is partway through a step. Holding it there costs more for a larger area, so the binding depends on the defects' spacing. The LDA's value may leave out a well halfway through the step.", "r²SCAN+rVV10": 0.932, "r²SCAN": 0.926, "PBEsol": 0.811, "LDA": 0.908, "HSE06": 0.899}, {"member": "0%", "note": "Deep in A the defect shifted 1 of the rows beside it by over a third of a reversal. Deep in B the defect shifted 1 of the rows beside it by over a third of a reversal. The defect's own distortion blurs where the wall lies, so the wall's places are only numbered, as the bands join them. A wall can slide as it relaxes, and several starts can end as one, so the numbered places needn't be those where it was put, nor evenly spaced. The LDA's value may leave out a well halfway through the step.", "r²SCAN": 0.889, "PBEsol": 0.927, "LDA": 1.052, "HSE06": 0.848}, {"member": "+1%", "note": "Deep in A the defect shifted 1 of the rows beside it by over a third of a reversal. Deep in B the defect shifted 1 of the rows beside it by over a third of a reversal. The defect's own distortion blurs where the wall lies, so the wall's places are only numbered, as the bands join them. A wall can slide as it relaxes, and several starts can end as one, so the numbered places needn't be those where it was put, nor evenly spaced. The LDA's value may leave out a well halfway through the step.", "r²SCAN": 0.738, "PBEsol": 0.791, "LDA": 0.927, "HSE06": 0.695}]}]}